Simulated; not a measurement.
{"formula": "BaPtP2O7", "space_group": "Pnma", "property": "phonon spectrum", "method": {"name": "harmonic phonons by finite displacements in r²SCAN", "program": "Our DFT code for the forces and phonopy 4.13 for the interpolation, with our own scripts for the force constants and sums", "known_error": "In our tests of r²SCAN, 11 of 136 crystals with a measured structure had an imaginary mode, and in 7 crystals whose lowest mode was at 20i to 73i cm⁻¹, VASP's lay within 9 cm⁻¹ of it."}, "notes": ["The force constants are from frozen waves at 8 distinct wavevectors, on a superlattice that is at least 12 Å across.", "The LO–TO splitting is from Born charges and ε∞ found by perturbation theory in our DFT code with r²SCAN.", "The optical frequencies at Γ are without the shift of the longitudinal modes.", "The zone's boundary is listed only where a wave doubles the cell.", "The dispersion's lines are in the reciprocal axes of the conventional cell, and run from Γ up to the wave that doubles the primitive cell. A point with * is interpolated, which is least sure for the lowest branches, and can make a real mode imaginary. At ζ = 0 the longitudinal modes have their shift for that direction. Only the lowest and the highest modes are listed, and … stands for the rest.", "A negative frequency is an imaginary one.", "Wavevectors q are in the reciprocal axes of the conventional cell.", "The values leave out spin–orbit coupling.", "The remaining notes are on the crystal's structure and ground state.", "In our tests on compounds of Rh, Ir, Pd, Pt or Au with oxygen or a halogen, the gap in r²SCAN was typically 30 to 50% narrower than HSE06's, which may itself be too wide."], "caution": "Some of these results are doubtful; see the notes after them.", "values": {"has_imaginary_modes": true, "most_imaginary_frequency_cm-1": -20, "most_imaginary_at": "Γ", "highest_frequency_cm-1": 1262, "optical_frequencies_at_gamma_cm-1": [-20, -13, 47, 49, 51, 51, 54, 57, 72, 77, 80, 84, 85, 85, 88, 91, 92, 97, 98, 103, 108, 122, 125, 126, 129, 130, 133, 136, 141, 147, 155, 174, 176, 183, 189, 194, 194, 199, 203, 204, 204, 219, 219, 245, 256, 268, 268, 271, 272, 272, 279, 281, 281, 302, 305, 321, 324, 325, 335, 345, 351, 379, 382, 397, 405, 409, 410, 423, 426, 454, 455, 467, 467, 472, 483, 487, 496, 507, 508, 522, 523, 583, 587, 587, 604, 604, 604, 605, 607, 616, 617, 620, 635, 644, 647, 648, 659, 735, 744, 750, 751, 886, 896, 902, 902, 957, 961, 963, 976, 983, 984, 984, 984, 997, 997, 1011, 1012, 1017, 1020, 1064, 1065, 1186, 1194, 1195, 1196, 1219, 1231, 1232, 1247], "highest_longitudinal_frequency_at_gamma_cm-1": 1262, "frequencies_at_zone_boundary_cm-1": {"q = (1/2, 0, 0)": [-16, -16, 27, 27, 30, 30, 51, 51, 57, 57, 67, 67, 70, 70, 83, 83, 85, 85, 87, 87, 101, 101, 102, 102, 126, 126, 129, 129, 136, 136, 150, 150, 151, 151, 175, 175, 186, 186, 196, 196, 200, 200, 203, 203, 219, 219, 251, 251, 270, 270, 270, 270, 274, 274, 281, 281, 304, 304, 324, 324, 330, 330, 348, 348, 380, 380, 400, 400, 409, 409, 425, 425, 455, 455, 468, 468, 478, 478, 496, 496, 508, 508, 522, 522, 587, 587, 592, 592, 604, 604, 606, 606, 617, 617, 640, 640, 648, 648, 658, 658, 740, 740, 750, 750, 899, 899, 903, 903, 959, 959, 975, 975, 984, 984, 984, 984, 997, 997, 1011, 1011, 1018, 1018, 1065, 1065, 1189, 1189, 1203, 1203, 1232, 1232, 1247, 1247], "q = (0, 1/2, 1/2)": [-16, -16, 44, 44, 51, 51, 55, 55, 57, 57, 71, 71, 76, 76, 84, 84, 88, 88, 97, 97, 98, 98, 101, 101, 115, 115, 119, 119, 158, 158, 161, 161, 162, 162, 172, 172, 175, 175, 181, 181, 209, 209, 210, 210, 220, 220, 229, 229, 268, 268, 269, 269, 279, 279, 282, 282, 317, 317, 319, 319, 327, 327, 332, 332, 398, 398, 404, 404, 408, 408, 408, 408, 457, 457, 460, 460, 478, 478, 489, 489, 516, 516, 517, 517, 594, 594, 598, 598, 606, 606, 617, 617, 620, 620, 623, 623, 639, 639, 641, 641, 741, 741, 746, 746, 890, 890, 894, 894, 959, 959, 964, 964, 988, 988, 989, 989, 1005, 1005, 1013, 1013, 1050, 1050, 1058, 1058, 1191, 1191, 1197, 1197, 1220, 1220, 1233, 1233], "q = (0, 0, 1/2)": [23, 23, 27, 27, 42, 42, 48, 48, 57, 57, 69, 69, 72, 72, 80, 80, 90, 90, 95, 95, 104, 104, 108, 108, 112, 112, 119, 119, 130, 130, 137, 137, 150, 150, 176, 176, 186, 186, 193, 193, 208, 208, 221, 221, 222, 222, 239, 239, 256, 256, 272, 272, 278, 278, 288, 288, 304, 304, 324, 324, 328, 328, 350, 350, 388, 388, 399, 399, 407, 407, 418, 418, 455, 455, 473, 473, 478, 478, 492, 492, 512, 512, 518, 518, 591, 591, 595, 595, 600, 600, 606, 606, 617, 617, 633, 633, 647, 647, 652, 652, 740, 740, 751, 751, 888, 888, 906, 906, 958, 958, 967, 967, 984, 984, 997, 997, 1008, 1008, 1012, 1012, 1017, 1017, 1062, 1062, 1187, 1187, 1205, 1205, 1222, 1222, 1258, 1258], "q = (1/2, 1/2, 1/2)": [24, 24, 24, 24, 56, 56, 56, 56, 64, 64, 64, 64, 82, 82, 82, 82, 95, 95, 95, 95, 100, 100, 100, 100, 113, 113, 113, 113, 158, 158, 158, 158, 167, 167, 167, 167, 179, 179, 179, 179, 209, 209, 209, 209, 225, 225, 225, 225, 268, 268, 268, 268, 280, 280, 280, 280, 319, 319, 319, 319, 329, 329, 329, 329, 401, 401, 401, 401, 408, 408, 408, 408, 458, 458, 458, 458, 484, 484, 484, 484, 517, 517, 517, 517, 596, 596, 596, 596, 611, 611, 611, 611, 622, 622, 622, 622, 641, 641, 641, 641, 743, 743, 743, 743, 892, 892, 892, 892, 962, 962, 962, 962, 989, 989, 989, 989, 1009, 1009, 1009, 1009, 1054, 1054, 1054, 1054, 1194, 1194, 1194, 1194, 1227, 1227, 1227, 1227], "q = (1/2, 0, 1/2)": [26, 26, 44, 44, 48, 48, 49, 49, 53, 53, 59, 59, 62, 62, 81, 81, 94, 94, 95, 95, 104, 104, 108, 108, 113, 113, 119, 119, 130, 130, 139, 139, 149, 149, 175, 175, 184, 184, 194, 194, 209, 209, 221, 221, 224, 224, 237, 237, 256, 256, 271, 271, 278, 278, 288, 288, 303, 303, 326, 326, 327, 327, 350, 350, 388, 388, 402, 402, 402, 402, 418, 418, 455, 455, 474, 474, 480, 480, 490, 490, 512, 512, 518, 518, 591, 591, 600, 600, 601, 601, 606, 606, 617, 617, 624, 624, 648, 648, 655, 655, 741, 741, 750, 750, 889, 889, 906, 906, 960, 960, 966, 966, 984, 984, 997, 997, 1012, 1012, 1012, 1012, 1013, 1013, 1062, 1062, 1188, 1188, 1203, 1203, 1224, 1224, 1258, 1258], "q = (0, 1/2, 0)": [39, 39, 43, 43, 44, 44, 49, 49, 55, 55, 67, 67, 82, 82, 85, 85, 93, 93, 93, 93, 96, 96, 102, 102, 107, 107, 114, 114, 155, 155, 160, 160, 171, 171, 171, 171, 175, 175, 181, 181, 210, 210, 211, 211, 220, 220, 229, 229, 271, 271, 275, 275, 276, 276, 283, 283, 314, 314, 321, 321, 328, 328, 334, 334, 398, 398, 404, 404, 406, 406, 406, 406, 457, 457, 460, 460, 478, 478, 489, 489, 519, 519, 521, 521, 588, 588, 596, 596, 605, 605, 614, 614, 621, 621, 631, 631, 638, 638, 640, 640, 741, 741, 746, 746, 890, 890, 895, 895, 959, 959, 964, 964, 997, 997, 998, 998, 1005, 1005, 1013, 1013, 1045, 1045, 1068, 1068, 1190, 1190, 1200, 1200, 1220, 1220, 1222, 1222], "q = (1/2, 1/2, 0)": [40, 40, 40, 40, 49, 49, 49, 49, 60, 60, 60, 60, 85, 85, 85, 85, 93, 93, 93, 93, 100, 100, 100, 100, 108, 108, 108, 108, 157, 157, 157, 157, 170, 170, 170, 170, 178, 178, 178, 178, 211, 211, 211, 211, 225, 225, 225, 225, 273, 273, 273, 273, 279, 279, 279, 279, 319, 319, 319, 319, 331, 331, 331, 331, 401, 401, 401, 401, 406, 406, 406, 406, 459, 459, 459, 459, 484, 484, 484, 484, 520, 520, 520, 520, 591, 591, 591, 591, 610, 610, 610, 610, 627, 627, 627, 627, 639, 639, 639, 639, 743, 743, 743, 743, 893, 893, 893, 893, 961, 961, 961, 961, 997, 997, 997, 997, 1009, 1009, 1009, 1009, 1056, 1056, 1056, 1056, 1196, 1196, 1196, 1196, 1221, 1221, 1221, 1221]}, "dispersion_cm-1": {"(ζ, 0, 0)": {"ζ = 0": [-20, -13, 0, 0, 0, 47, 49, 51, 52, 54, 57, 72, 77, 80, 85, 85, 85, "…", 1206, 1231, 1232, 1247, 1247], "ζ = 1/4*": [-19, -14, 13, 16, 25, 40, 43, 53, 57, 57, 63, 71, 75, 75, 77, 86, "…", 1205, 1231, 1232, 1247, 1247], "ζ = 1/2": [-16, -16, 27, 27, 30, 30, 51, 51, 57, 57, 67, 67, 70, 70, 83, 83, 85, 85, 87, 87, 101, 101, 102, 102, 125, 125, 129, 129, 136, 136, "…", 1065, 1065, 1189, 1189, 1203, 1203, 1232, 1232, 1247, 1247]}, "(0, ζ, 0)": {"ζ = 0": [-20, 0, 0, 0, 37, 47, 49, 51, 51, 54, 57, 72, 80, 84, 85, 85, 88, "…", 1196, 1219, 1231, 1232, 1247], "ζ = 1/4*": [20, 26, 27, 33, 47, 49, 49, 51, 55, 64, 66, 69, 70, 73, 85, "…", 1198, 1218, 1225, 1227, 1235], "ζ = 1/2": [39, 39, 43, 43, 44, 44, 49, 49, 55, 55, 67, 67, 82, 82, 85, 85, 93, 93, 93, 93, 96, 96, 102, 102, 107, 107, 114, 114, 155, 155, "…", 1068, 1068, 1190, 1190, 1200, 1200, 1220, 1220, 1222, 1222]}, "(0, 0, ζ)": {"ζ = 0": [-20, -13, 0, 0, 0, 47, 49, 51, 51, 54, 57, 72, 77, 83, 84, 85, 88, "…", 1219, 1220, 1231, 1247, 1262], "ζ = 1/4*": [11, 24, 24, 28, 35, 37, 45, 50, 53, 57, 62, 65, 68, 76, 78, "…", 1216, 1218, 1228, 1252, 1261], "ζ = 1/2": [23, 23, 27, 27, 42, 42, 48, 48, 57, 57, 69, 69, 72, 72, 80, 80, 90, 90, 95, 95, 104, 104, 108, 108, 112, 112, 119, 119, 130, 130, "…", 1062, 1062, 1187, 1187, 1205, 1205, 1222, 1222, 1258, 1258]}}, "density_of_states": {"bin_width_cm-1": 100, "percent_of_modes": [15, 15, 12, 8, 10, 6, 9, 3, 2, 7, 6, 2, 4], "percent_imaginary": 0.1}, "mean_frequency_cm-1": null, "zero_point_energy_meV_per_atom": null, "vibrational_entropy_J_per_K_mol_atoms": null, "isochoric_heat_capacity_J_per_K_mol_atoms": null}, "structure": {"cell": {"a": 13.888, "b": 6.203, "c": 7.532}, "sites": [["Ba", "4c", 0.2386, 0.25, 0.2508], ["Pt", "4a", 0, 0, 0], ["P", "4c", 0.1205, 0.25, 0.7259], ["P", "4c", 0.4149, 0.25, 0.8164], ["O", "4c", 0.0239, 0.25, 0.6077], ["O", "4c", 0.2051, 0.25, 0.6046], ["O", "4c", 0.3451, 0.25, 0.9652], ["O", "8d", 0.0931, 0.5424, 0.2043], ["O", "8d", 0.1177, 0.0445, 0.8423]], "relaxed_in": "r²SCAN", "starting_structure": "a guess, made by putting other elements into another crystal's structure, and relaxing or resizing it with learned potentials"}, "ground_state": {"method": "r²SCAN", "program": "our DFT code", "energy_above_hull_meV_per_atom": 0, "magnetic_order": "none"}, "notes_on_the_results": {"notes": ["There are imaginary modes at 3 of the 8 wavevectors that were calculated. The lowest calculated mode is 20i cm⁻¹ at Γ. It has 48% of its kinetic energy on O, 37% on Pt and 11% on P. O moves furthest. So the crystal would probably distort at 0 K, unless zero-point motion prevents it. Heat can make such a structure stable, which harmonic phonons can't show.", "The sums over the modes don't count as values, since they need every mode to be real. With every imaginary mode, which is 0.1% of all, taken as a real one of the same size, the sums over the zone give a mean frequency of 469 cm⁻¹, a zero-point energy of 87.2 meV per atom, and at 298 K an entropy of 20.2 and a heat capacity of 16.6 J/(K·mol of atoms). The lowest gap in the spectrum runs from 288 to 301 cm⁻¹."]}, "run_times": {"this_property": ["Our DFT code, r²SCAN single point, 174 runs: from 21 s (44 atoms, 48 k-points) to 3.8 min (88 atoms, 24 k-points) on 16 vCPUs, summing to 4.7 h.", "Our DFT code, r²SCAN DFPT permittivity and Born charges with their ground state (44 atoms, 40 k-points, further k-points of its own for the field's response): 9.2 min on 16 vCPUs (Intel Xeon).", "phonopy, phonon spectrum and thermal properties from given force constants (44 atoms): 12 s on 4 vCPUs (AMD EPYC).", "phonopy, phonon density of states from given force constants (44 atoms): 3 s on 4 vCPUs (AMD EPYC).", "phonopy, phonon dispersion from given force constants (44 atoms): 3 s on 4 vCPUs (AMD EPYC).", "Together these used 77 vCPU-hours."]}}